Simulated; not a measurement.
{"material": "F-43m AlSb(111)B on R-3m Sb₂Te₃(0001)", "family": "junctions of semiconductors and insulators", "design": {"substrate": "Sb2Te3", "film": "AlSb", "fit": 1}, "method": "One abrupt interface between two stoichiometric slabs in vacuum, at 0 K, with the film strained to the substrate. Indices are on the axes of each space group's standard setting. Each crystal was relaxed beforehand in r²SCAN+rVV10 in VASP. The learned potential PET-MAD ranked its faces and endings, and with D3 chose the arrangement, and but for magnetic metals and some other magnets set the film's thinning and inner displacements and each slab's far face, which DFT holds as they are. r²SCAN+rVV10 in our DFT code (PAW, 480 eV, dipole correction) relaxed up to 6 Å on each side of the interface, and the same atoms of each slab alone, for up to three pairs of endings. The values are those of the pair with the highest work of separation less the cost of its two cuts, which is the potential's less what the bare slabs gain in DFT. Band edges are those of the unstrained bulk crystals in HSE06, plus any spin–orbit shift, lined up by the atoms' potentials in each slab's middle, and followed to the interface along any field there. The spin–orbit shifts of Sb₂Te₃ are HSE06's own, on that build. They're how far the whole zone's edges move, against the mean potential, when the coupling is turned on. The spin–orbit shifts of AlSb are from r²SCAN in VASP.", "check_against_measurements": {"summary": "The valence offsets were compared with published measurements on 103 pairs, whatever face was measured, and the conduction offsets on 40, many of them derived from measured gaps. They were 0.91 and 0.93 eV off (root mean square). Half of the valence offsets were within 0.38 eV, but 19 missed by over 1 eV, and the worst by 3.9 eV. Sorted afterwards, those with a face that is said to be made neutral by a partly filled plane, or with a warning of a field, did no better than predicting no change, and those with a gap of over 6 eV were about 1.2 eV off. The work and the dipole are unchecked. About a fifth of the library was added after this comparison: most of its magnets, ordered alloys and semimetals, every crystal of over 24 atoms, and those with Pr, Nd or a noble gas.", "properties": {"valence offset": {"bar": "missed, with a mean error in a change of 0.92 eV, against a bar of 0.35 and 1.76 for predicting no change", "least_change_taken_as_resolved": "0.95 eV"}, "conduction offset": {"bar": "missed, with a mean error in a change of 0.70 eV, against a bar of 0.35 and 1.42 for predicting no change", "least_change_taken_as_resolved": "0.95 eV"}}}, "known_limit": "Our DFT code often warns that a k-mesh, which is shifted off Γ, lacks the crystal's symmetry. For 107 bulk crystals with that warning, the HSE06 gaps were within 0.1 eV of VASP's. Its effect on the slabs is untested.", "warnings": ["Nothing tests how far the two crystals would react in time, or whether this interface could be grown. Other faces, endings or oxygen contents can give very different values."], "caution": "Some of these results are doubtful; see the notes after them.", "substrate": {"formula": "Sb2Te3", "space_group": "R-3m", "lattice_lengths_A": [4.282, 4.282, 31.137], "face": "(0001)", "cells_in_the_ending": 1, "outer_planes_before_relaxing": "Te, Sb at 1.7 Å", "on_the_relaxed_bare_face": "each element's outermost atom lies at a depth of 0.0 Å for Te and 1.7 Å for Sb", "hse06_gap_eV": null, "r2scan_rvv10_gap_without_spin_orbit_coupling_eV": 0.32, "spin_orbit_coupling_included": true, "bare_ionisation_energy_eV": null, "bare_electron_affinity_eV": null}, "film": {"formula": "AlSb", "space_group": "F-43m", "lattice_lengths_A": [6.165, 6.165, 6.165], "face": "(111)B", "cells_in_the_ending": 4, "outer_planes_before_relaxing": "Al, Sb₄ at 2.7 Å", "on_the_relaxed_bare_face": "each element's outermost atom lies at a depth of 0.0 Å for Al and 0.8 Å for Sb", "note": "The lattice lengths are the unstrained crystal's, and the bare levels the strained film's.", "hse06_gap_eV": 1.55, "r2scan_rvv10_gap_without_spin_orbit_coupling_eV": 1.45, "spin_orbit_coupling_included": true, "bare_ionisation_energy_eV": 4.72, "bare_electron_affinity_eV": 3.17}, "fit": "4 cells of AlSb(111)B on 4 of Sb₂Te₃(0001), with [1-10] along [1-210], in 63.5 Å² and 116 atoms; the film is strained by −1.8% and −1.8% in the plane and +1.1% along its normal", "values": {"valence_offset_eV": null, "conduction_offset_eV": null, "work_of_separation_J_per_m2": 0.42, "shortest_distance_across_A": 2.68, "interface_dipole_eV": null, "alignment": null}, "standard_errors": {"valence_offset_eV": null, "conduction_offset_eV": null, "interface_dipole_eV": null}, "definitions": {"valence_offset_eV": "The film's valence edge less the substrate's.", "conduction_offset_eV": "The film's conduction edge less the substrate's.", "work_of_separation_J_per_m2": "The energy to part the interface into two relaxed slabs, with the film still strained.", "shortest_distance_across_A": "The shortest distance between an atom of the substrate and one of the film.", "interface_dipole_eV": "How far joining raises the film's levels against the substrate's, from where a common vacuum level puts them.", "standard_errors": "Rough allowances for tied endings, a field in a slab, charge in r²SCAN's bands or a semimetal's gap on the k-mesh. They aren't statistical, and leave out the method's own error."}, "search": ["the learned potential PET-MAD, with D3's dispersion, relaxed 32 placings of 2 pairs of endings, and has a work of separation of 0.51 J/m² for this one", "Sb₂Te₃ ends, before relaxing and in one cell of its face, in Te, Sb at 1.7 Å", "AlSb(111)B is made neutral by a partly filled outer plane, and ends, before relaxing and in 4 cells of its face, in Al, Sb₄ at 2.7 Å"], "other_endings": null, "bonding": "shortest distance across 2.68 Å (Al–Te, the film's atom first); contacts within 1.17 times their covalent radii and 0.7 Å of both atoms' shortest: Al–Te 4.7 per nm² at 2.68 Å", "structure": {"cell_A": [[8.564, 0.0, 0.0], [-4.282, 7.417, 0.0], [0.0, 0.0, 67.2]], "symbols": "Te Sb Te Sb Te Te Sb Te Sb Te Te Sb Te Sb Te Te Sb Te Sb Te Te Sb Te Sb Te Te Sb Te Sb Te Te Sb Te Sb Te Te Sb Te Sb Te Te Sb Te Sb Te Te Sb Te Sb Te Te Sb Te Sb Te Te Sb Te Sb Te Al Al Al Sb Sb Sb Sb Al Al Al Al Sb Sb Sb Sb Al Al Al Al Sb Sb Sb Sb Al Al Al Al Sb Sb Sb Sb Al Al Al Al Sb Sb Sb Sb Al Al Al Al Sb Sb Sb Sb Al Al Al Al Sb Sb Sb Sb Al", "substrate_atoms": 60, "positions_from_the_learned_potential_A": [[0.0, 0.0, 7.11], [2.15, 1.24, 8.8], [0.0, 2.47, 10.77], [2.14, 3.71, 12.74], [2.14, 1.24, 14.44], [0.0, 2.47, 17.47], [0.0, 0.0, 19.17], [2.14, 1.24, 21.14], [-0.0, 2.47, 23.12], [2.14, 3.71, 24.82], [2.14, 1.24, 27.85], [0.0, 2.47, 29.55], [4.27, 7.41, 31.57], [2.13, 1.23, 33.63], [-0.0, 2.47, 35.34], [-2.14, 3.71, 7.11], [0.0, 4.95, 8.8], [-2.14, 6.18, 10.77], [-0.0, 7.42, 12.74], [-0.0, 4.94, 14.44], [-2.14, 6.18, 17.47], [-2.14, 3.71, 19.17], [-0.0, 4.94, 21.14], [-2.14, 6.18, 23.12], [-0.0, 7.42, 24.82], [0.0, 4.94, 27.85], [-2.14, 6.18, 29.55], [6.42, 3.7, 31.58], [-0.01, 4.95, 33.63], [-2.14, 6.18, 35.33], [4.29, 0.0, 7.11], [6.43, 1.24, 8.8], [4.28, 2.47, 10.77], [6.42, 3.71, 12.74], [6.42, 1.24, 14.44], [4.28, 2.47, 17.47], [4.28, 0.0, 19.17], [6.42, 1.24, 21.14], [4.28, 2.47, 23.12], [6.42, 3.71, 24.82], [6.42, 1.24, 27.85], [4.28, 2.47, 29.55], [4.28, 0.0, 31.57], [6.42, 1.23, 33.12], [4.27, 2.48, 35.34], [2.15, 3.71, 7.11], [4.29, 4.95, 8.8], [2.14, 6.18, 10.77], [4.28, 7.42, 12.74], [4.28, 4.94, 14.44], [2.14, 6.18, 17.47], [2.14, 3.71, 19.17], [4.28, 4.94, 21.14], [2.14, 6.18, 23.12], [4.28, 7.42, 24.82], [4.28, 4.94, 27.85], [2.14, 6.18, 29.55], [2.14, 3.71, 31.53], [4.28, 4.95, 33.64], [2.14, 6.17, 35.35], [6.24, 1.29, 60.04], [2.29, 1.3, 60.04], [4.27, 4.72, 60.04], [4.26, 7.38, 59.95], [-0.02, 7.04, 60.09], [-1.86, 3.84, 60.09], [1.84, 3.84, 60.09], [4.28, 7.4, 57.24], [-0.01, 7.4, 57.41], [6.42, 3.69, 57.4], [2.13, 3.69, 57.4], [-2.13, 6.15, 56.4], [2.11, 6.15, 56.4], [-0.01, 2.48, 56.4], [4.27, 2.45, 56.43], [-2.15, 6.15, 53.75], [2.13, 6.15, 53.75], [-0.01, 2.44, 53.75], [4.27, 2.44, 53.75], [-0.01, 4.92, 52.82], [4.27, 4.92, 52.82], [2.13, 1.21, 52.82], [6.41, 1.21, 52.82], [-0.01, 4.92, 50.16], [4.27, 4.92, 50.16], [2.13, 1.21, 50.16], [6.41, 1.21, 50.16], [2.13, 3.68, 49.23], [6.41, 3.68, 49.23], [-0.01, 7.39, 49.23], [4.27, 7.39, 49.23], [2.13, 3.68, 46.56], [6.41, 3.68, 46.56], [-0.01, 7.39, 46.56], [4.27, 7.39, 46.56], [4.27, 2.44, 45.63], [-0.01, 2.44, 45.63], [2.13, 6.15, 45.63], [-2.15, 6.15, 45.63], [4.27, 2.44, 42.96], [-0.01, 2.44, 42.96], [2.13, 6.15, 42.96], [-2.15, 6.15, 42.96], [6.42, 1.21, 42.0], [2.13, 1.19, 42.05], [4.29, 4.92, 42.05], [-0.02, 4.92, 42.05], [6.41, 1.21, 39.29], [2.13, 1.05, 39.36], [4.41, 5.0, 39.36], [-0.15, 5.0, 39.36], [4.26, 7.4, 38.25], [0.01, 7.4, 38.24], [6.41, 3.67, 38.24], [2.13, 3.69, 38.92], [2.13, 3.7, 36.37]], "relaxed_positions_A": [[0.0, 0.0, 7.11], [2.15, 1.24, 8.8], [0.0, 2.47, 10.77], [2.14, 3.71, 12.74], [2.14, 1.24, 14.44], [0.0, 2.47, 17.47], [0.0, 0.0, 19.17], [2.14, 1.24, 21.14], [0.0, 2.47, 23.12], [2.14, 3.71, 24.82], [2.14, 1.24, 27.85], [0.0, 2.47, 29.55], [4.3, 7.4, 31.55], [2.15, 1.21, 33.68], [-0.02, 2.46, 35.37], [-2.14, 3.71, 7.11], [0.0, 4.95, 8.8], [-2.14, 6.18, 10.77], [0.0, 7.42, 12.74], [0.0, 4.94, 14.44], [-2.14, 6.18, 17.47], [-2.14, 3.71, 19.17], [0.0, 4.94, 21.14], [-2.14, 6.18, 23.12], [0.0, 7.42, 24.82], [0.0, 4.94, 27.85], [-2.14, 6.18, 29.55], [6.45, 3.72, 31.56], [0.0, 4.94, 33.68], [-2.13, 6.18, 35.43], [4.29, 0.0, 7.11], [6.43, 1.24, 8.8], [4.28, 2.47, 10.77], [6.42, 3.71, 12.74], [6.42, 1.24, 14.44], [4.28, 2.47, 17.47], [4.28, 0.0, 19.17], [6.42, 1.24, 21.14], [4.28, 2.47, 23.12], [6.42, 3.71, 24.82], [6.42, 1.24, 27.85], [4.28, 2.47, 29.55], [4.28, -0.03, 31.56], [6.43, 1.23, 33.03], [4.31, 2.46, 35.38], [2.15, 3.71, 7.11], [4.29, 4.95, 8.8], [2.14, 6.18, 10.77], [4.28, 7.42, 12.74], [4.28, 4.94, 14.44], [2.14, 6.18, 17.47], [2.14, 3.71, 19.17], [4.28, 4.94, 21.14], [2.14, 6.18, 23.12], [4.28, 7.42, 24.82], [4.28, 4.94, 27.85], [2.14, 6.18, 29.55], [2.16, 3.7, 31.5], [4.31, 4.95, 33.69], [2.15, 6.2, 35.38], [6.24, 1.3, 59.99], [2.28, 1.3, 59.99], [4.27, 4.73, 59.99], [4.26, 7.39, 59.9], [-0.02, 7.05, 60.04], [-1.87, 3.84, 60.04], [1.84, 3.85, 60.04], [4.28, 7.4, 57.19], [-0.01, 7.4, 57.36], [6.42, 3.69, 57.35], [2.13, 3.7, 57.35], [-2.13, 6.15, 56.35], [2.11, 6.16, 56.35], [-0.01, 2.48, 56.35], [4.27, 2.46, 56.38], [-2.15, 6.16, 53.7], [2.13, 6.16, 53.7], [-0.01, 2.45, 53.7], [4.27, 2.45, 53.7], [-0.01, 4.92, 52.77], [4.27, 4.92, 52.77], [2.13, 1.22, 52.77], [6.41, 1.22, 52.77], [-0.01, 4.92, 50.1], [4.27, 4.92, 50.1], [2.13, 1.21, 50.1], [6.41, 1.21, 50.1], [2.13, 3.69, 49.18], [6.41, 3.69, 49.18], [-0.01, 7.4, 49.18], [4.27, 7.4, 49.18], [2.13, 3.69, 46.51], [6.41, 3.69, 46.51], [-0.01, 7.4, 46.51], [4.27, 7.4, 46.51], [4.27, 2.45, 45.58], [-0.01, 2.45, 45.58], [2.13, 6.16, 45.58], [-2.15, 6.16, 45.58], [4.27, 2.45, 42.91], [-0.01, 2.45, 42.91], [2.13, 6.16, 42.91], [-2.15, 6.16, 42.91], [6.41, 1.21, 41.95], [2.13, 1.2, 41.99], [4.29, 4.93, 41.99], [-0.03, 4.93, 41.99], [6.42, 1.21, 39.25], [2.14, 1.05, 39.31], [4.42, 5.01, 39.31], [-0.14, 5.0, 39.31], [4.26, 7.41, 38.18], [0.01, 7.41, 38.19], [6.42, 3.67, 38.19], [2.14, 3.69, 38.9], [2.14, 3.7, 36.35]], "largest_force_eV_per_A": 0.03}, "notes_on_the_results": {"warnings": ["Over the whole zone, and with spin–orbit coupling, HSE06 leaves Sb₂Te₃ next to no gap, so it has no band edges to line up.", "The slab of AlSb carries a field. The values are less sure for that.", "Alone, the slab of AlSb has states deep in its gap, as a face that isn't fully reconstructed does. Its bare levels, the dipole and the work may therefore be far from a real surface's, and so may the line-up where the crystals hardly bond.", "Alone, the slab of AlSb has rearranged, moving an atom of Al by 2.9 Å. Its bare levels are that slab's, and the work is measured against it."], "why_null": "Values of hse06_gap_eV, bare_ionisation_energy_eV, bare_electron_affinity_eV, valence_offset_eV, conduction_offset_eV, alignment, other_endings and interface_dipole_eV that aren't known to be sound are left out."}, "run_times": ["structure search with the learned potential PET-MAD and D3 (116 atoms): 258 s on 16 vCPUs (AMD EPYC).", "r²SCAN+rVV10 potentials and edges of a bulk crystal in our DFT code, 2 runs (2 to 5 atoms): 5 to 8 s each on 16 vCPUs (AMD EPYC).", "HSE06 band edges of a bulk crystal in our DFT code, 2 runs (2 to 5 atoms): 10 to 15 s each on 16 vCPUs (AMD EPYC).", "r²SCAN+rVV10 relaxation of a slab in our DFT code, 5 runs (56 to 116 atoms): 33 to 345 s each on 16 vCPUs (AMD EPYC, Intel Xeon).", "r²SCAN+rVV10 single point of a slab in our DFT code, 5 runs (56 to 116 atoms): 54 to 607 s each on 16 vCPUs (AMD EPYC).", "HSE06 band edges of Sb₂Te₃, at listed points and over the zone, in our DFT code (5 atoms): 10 s on 16 vCPUs (AMD EPYC).", "HSE06 band edges of Sb₂Te₃ over the zone, without and with spin–orbit coupling, each started from r²SCAN, in our DFT code (5 atoms): 398 s on 16 vCPUs (Intel Xeon).", "HSE06 band edges of AlSb, at listed points and over the zone, in our DFT code (2 atoms): 10 s on 16 vCPUs (AMD EPYC)."]}